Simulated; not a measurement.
{"material": "Pnma Na₂S₅(001) on Pnna GeAsSe(001)", "family": "junctions of semiconductors and insulators", "design": {"substrate": "GeAsSe", "film": "Na2S5", "fit": 1}, "method": "One abrupt interface between two stoichiometric slabs in vacuum, at 0 K, with the film strained to the substrate. Indices are on the axes of each space group's standard setting. Each crystal was relaxed beforehand in r²SCAN+rVV10 in VASP. The learned potential PET-MAD ranked its faces and endings, and with D3 chose the arrangement, and but for magnetic metals and some other magnets set the film's thinning and inner displacements and each slab's far face, which DFT holds as they are. r²SCAN+rVV10 in our DFT code (PAW, 480 eV, dipole correction) relaxed up to 6 Å on each side of the interface, and the same atoms of each slab alone, for up to three pairs of endings. The values are those of the pair with the highest work of separation less the cost of its two cuts, which is the potential's less what the bare slabs gain in DFT. Band edges are those of the unstrained bulk crystals in HSE06, plus any spin–orbit shift from r²SCAN in VASP, lined up by the atoms' potentials in each slab's middle, and followed to the interface along any field there.", "check_against_measurements": {"summary": "The valence offsets were compared with published measurements on 103 pairs, whatever face was measured, and the conduction offsets on 40, many of them derived from measured gaps. They were 0.91 and 0.93 eV off (root mean square). Half of the valence offsets were within 0.38 eV, but 19 missed by over 1 eV, and the worst by 3.9 eV. Sorted afterwards, those with a face that is said to be made neutral by a partly filled plane, or with a warning of a field, did no better than predicting no change, and those with a gap of over 6 eV were about 1.2 eV off. The work and the dipole are unchecked. About a fifth of the library was added after this comparison: most of its magnets, ordered alloys and semimetals, every crystal of over 24 atoms, and those with Pr, Nd or a noble gas.", "properties": {"valence offset": {"bar": "missed, with a mean error in a change of 0.92 eV, against a bar of 0.35 and 1.76 for predicting no change", "least_change_taken_as_resolved": "0.95 eV"}, "conduction offset": {"bar": "missed, with a mean error in a change of 0.70 eV, against a bar of 0.35 and 1.42 for predicting no change", "least_change_taken_as_resolved": "0.95 eV"}}}, "warnings": ["Only those faces of Na₂S₅ that have small cells were tried, so it may have one of lower energy.", "Nothing tests how far the two crystals would react in time, or whether this interface could be grown. Other faces, endings or oxygen contents can give very different values."], "caution": "Some of these results are doubtful; see the notes after them.", "substrate": {"formula": "GeAsSe", "space_group": "Pnna", "lattice_lengths_A": [5.091, 10.189, 11.843], "face": "(001)", "cells_in_the_ending": 1, "outer_planes_before_relaxing": "As₂Se₂, Ge₃ at 1.6 Å, Ge at 1.8 Å", "on_the_relaxed_bare_face": "each element's outermost atom lies at a depth of 0.0 Å for Se, 0.3 Å for As and 1.5 Å for Ge", "hse06_gap_eV": 2.28, "r2scan_rvv10_gap_without_spin_orbit_coupling_eV": 1.83, "spin_orbit_coupling_included": true, "bare_ionisation_energy_eV": 6.04, "bare_electron_affinity_eV": 3.76}, "film": {"formula": "Na2S5", "space_group": "Pnma", "lattice_lengths_A": [7.573, 14.385, 5.74], "face": "(001)", "cells_in_the_ending": 1, "outer_planes_before_relaxing": "S, NaS₂ at 0.5 Å, S₂ at 0.9 Å, Na₂ at 1.6 Å (the cut goes through a plane of NaS₂, and leaves it partly filled, with S)", "on_the_relaxed_bare_face": "each element's outermost atom lies at a depth of 0.0 Å for S and 0.7 Å for Na", "note": "The lattice lengths are the unstrained crystal's, and the bare levels the strained film's.", "hse06_gap_eV": 2.78, "r2scan_rvv10_gap_without_spin_orbit_coupling_eV": 1.96, "spin_orbit_coupling_included": false, "bare_ionisation_energy_eV": 5.48, "bare_electron_affinity_eV": 2.7}, "fit": "2 cells of Na₂S₅(001) on 4 of GeAsSe(001), with [100] along [210], in 207.5 Å² and 388 atoms; the film is strained by +0.1% and −4.9% in the plane and +2.2% along its normal", "values": {"valence_offset_eV": 0.46, "conduction_offset_eV": 0.96, "work_of_separation_J_per_m2": 0.2, "shortest_distance_across_A": 3.02, "interface_dipole_eV": -0.1, "alignment": "staggered (type II), with the lower conduction edge in GeAsSe and the higher valence edge in Na₂S₅"}, "standard_errors": {"valence_offset_eV": 0.21, "conduction_offset_eV": 0.21, "interface_dipole_eV": 0.1, "shortest_distance_across_A": 0.02}, "definitions": {"valence_offset_eV": "The film's valence edge less the substrate's.", "conduction_offset_eV": "The film's conduction edge less the substrate's.", "work_of_separation_J_per_m2": "The energy to part the interface into two relaxed slabs, with the film still strained.", "shortest_distance_across_A": "The shortest distance between an atom of the substrate and one of the film.", "interface_dipole_eV": "How far joining raises the film's levels against the substrate's, from where a common vacuum level puts them.", "standard_errors": "Rough allowances for tied endings, a field in a slab, charge in r²SCAN's bands or a semimetal's gap on the k-mesh. They aren't statistical, and leave out the method's own error."}, "search": ["the learned potential PET-MAD, with D3's dispersion, relaxed 72 placings of 3 pairs of endings, and has a work of separation of 0.18 J/m² for this one", "GeAsSe ends, before relaxing and in one cell of its face, in As₂Se₂, Ge₃ at 1.6 Å, Ge at 1.8 Å", "Na₂S₅ ends, before relaxing and in one cell of its face, in S, NaS₂ at 0.5 Å, S₂ at 0.9 Å, Na₂ at 1.6 Å (the cut goes through a plane of NaS₂, and leaves it partly filled, with S)"], "other_endings": ["in the same DFT with Na₂S₅ ending in NaS, S₂ at 0.7 Å, S₂ at 1.1 Å, Na₂ at 1.7 Å (the cut goes through a plane of NaS₂, and leaves it partly filled, with NaS), which ranks 0.02 J/m² behind: valence offset +0.88 eV, conduction offset +1.39 eV, dipole −0.29 eV and work of separation 0.19 J/m², with a bare ionisation energy of 4.86 eV for Na₂S₅ and Na–As nearest across (its joined cell's furthest atom, of Na, moved 0.95 Å)", "in the same DFT with Na₂S₅ ending in S, S₂ at 0.9 Å, Na at 1.6 Å, NaS₂ at 2.6 Å (the cut goes through a plane of NaS₂, and leaves it partly filled, with S), which ranks 0.09 J/m² behind: valence offset +0.60 eV, conduction offset +1.10 eV, dipole +0.05 eV and work of separation 0.11 J/m², with a bare ionisation energy of 5.49 eV for Na₂S₅ and S–Se nearest across (its joined cell's furthest atom, of S, moved 0.47 Å)", "another pair of endings ties with the first, in this ranking or in the potential's alone, so its values could have come first"], "bonding": "shortest distance across 3.02 Å (Na–Se, the film's atom first); contacts within 1.17 times their covalent radii and 0.7 Å of both atoms' shortest: Na–Se 1.0 per nm² at 3.02–3.14 Å", "structure": {"cell_A": [[10.182, 10.189, 0.0], [-10.182, 10.189, 0.0], [0.0, 0.0, 57.6]], "symbols": "Se Se As As Ge Ge Ge Ge As As Se Se Se Se As As Ge Ge Ge Ge As As Se Se Se Se As As Ge Ge Ge Ge As As Se Se Se Se As As Ge Ge Ge Ge As As Se Se Se Se As As Ge Ge Ge Ge As As Se Se Se Se As As Ge Ge Ge Ge As As Se Se Se Se As As Ge Ge Ge Ge As As Se Se Se Se As As Ge Ge Ge Ge As As Se Se Se Se As As Ge Ge Ge Ge As As Se Se Se Se As As Ge Ge Ge Ge As As Se Se Se Se As As Ge Ge Ge Ge As As Se Se Se Se As As Ge Ge Ge Ge As As Se Se Se Se As As Ge Ge Ge Ge As As Se Se Se Se As As Ge Ge Ge Ge As As Se Se Se Se As As Ge Ge Ge Ge As As Se Se Se Se As As Ge Ge Ge Ge As As Se Se S Na S S S S Na Na S S S S Na S S Na S S S S Na Na S S S S Na S S Na S S S S Na Na S S S S Na S S Na S S S S Na Na S S S S Na S S Na S S S S Na Na S S S S Na S S Na S S S S Na Na S S S S Na S S Na S S S S Na Na S S S S Na S S Na S S S S Na Na S S S S Na S S Na S S S S Na Na S S S S Na S S Na S S S S Na Na S S S S Na S S Na S S S S Na Na S S S S Na S S Na S S S S Na Na S S S S Na S S Na S S S S Na Na S S S S Na S S Na S S S S Na Na S S S S Na S", "substrate_atoms": 192, "positions_from_the_learned_potential_A": [[-0.35, 11.77, 6.66], [7.99, 8.61, 6.66], [5.49, 5.96, 6.94], [-2.94, 14.42, 6.94], [-1.27, 10.19, 8.15], [6.61, 7.64, 8.34], [-4.06, 12.75, 8.34], [-1.27, 15.28, 8.54], [5.5, 9.31, 9.74], [-2.95, 11.07, 9.74], [-0.37, 13.68, 10.02], [-2.17, 16.89, 10.02], [5.46, 6.69, 12.64], [-2.91, 13.69, 12.64], [-0.4, 11.06, 12.88], [8.04, 9.32, 12.88], [-3.82, 15.28, 14.13], [-1.5, 12.74, 14.3], [-1.05, 17.83, 14.3], [-3.82, 10.19, 14.48], [-0.4, 14.41, 15.73], [-2.15, 16.16, 15.73], [5.46, 8.6, 15.96], [-2.91, 11.78, 15.96], [-0.36, 11.78, 18.56], [8.0, 8.6, 18.56], [5.49, 5.97, 18.8], [-2.95, 14.41, 18.8], [-1.27, 10.19, 20.05], [6.59, 7.64, 20.22], [-4.04, 12.74, 20.22], [-1.27, 15.28, 20.4], [5.49, 9.32, 21.65], [-2.95, 11.06, 21.65], [-0.36, 13.69, 21.89], [-2.18, 16.88, 21.89], [5.42, 6.7, 24.53], [-2.98, 13.65, 24.5], [-0.38, 11.07, 24.78], [8.03, 9.32, 24.74], [-3.86, 15.27, 25.97], [-1.53, 12.74, 26.16], [-1.05, 17.83, 26.16], [-3.82, 10.18, 26.38], [-0.43, 14.4, 27.57], [-2.18, 16.14, 27.54], [5.48, 8.64, 27.9], [-2.89, 11.77, 27.86], [-5.44, 11.77, 6.66], [2.9, 8.61, 6.66], [0.4, 5.96, 6.94], [2.15, 4.23, 6.94], [-6.36, 10.19, 8.15], [1.52, 7.64, 8.34], [1.03, 2.56, 8.34], [3.82, 5.1, 8.54], [0.41, 9.31, 9.74], [-8.04, 11.07, 9.74], [-5.46, 13.68, 10.02], [2.92, 6.7, 10.02], [0.36, 6.69, 12.64], [2.18, 3.5, 12.64], [-5.49, 11.06, 12.88], [2.95, 9.32, 12.88], [1.27, 5.09, 14.13], [-6.59, 12.74, 14.3], [4.04, 7.64, 14.3], [-8.91, 10.19, 14.48], [-5.49, 14.41, 15.73], [2.95, 5.97, 15.73], [0.36, 8.6, 15.96], [-8.0, 11.78, 15.96], [-5.46, 11.78, 18.56], [2.91, 8.6, 18.56], [0.4, 5.97, 18.8], [2.15, 4.22, 18.8], [-6.36, 10.19, 20.05], [1.5, 7.64, 20.22], [1.05, 2.55, 20.22], [3.82, 5.09, 20.4], [0.4, 9.32, 21.65], [-8.04, 11.06, 21.65], [-5.46, 13.69, 21.89], [2.91, 6.69, 21.89], [0.42, 6.75, 24.51], [2.23, 3.56, 24.47], [-5.5, 11.07, 24.8], [2.94, 9.32, 24.83], [1.28, 5.11, 25.97], [-6.63, 12.75, 26.18], [4.07, 7.66, 26.25], [-8.94, 10.2, 26.3], [-5.51, 14.4, 27.61], [2.94, 5.96, 27.6], [0.25, 8.7, 27.87], [-8.15, 11.84, 27.77], [4.74, 11.77, 6.66], [-7.28, 8.61, 6.66], [0.4, 16.15, 6.94], [2.15, 14.42, 6.94], [3.82, 10.19, 8.15], [1.52, 17.83, 8.34], [1.03, 12.75, 8.34], [3.82, 15.28, 8.54], [0.41, 19.5, 9.74], [2.15, 11.07, 9.74], [4.72, 13.68, 10.02], [2.92, 16.89, 10.02], [0.36, 16.88, 12.64], [2.18, 13.69, 12.64], [4.69, 11.06, 12.88], [-7.24, 9.32, 12.88], [1.27, 15.28, 14.13], [3.6, 12.74, 14.3], [-6.14, 7.64, 14.3], [1.27, 10.19, 14.48], [4.69, 14.41, 15.73], [2.95, 16.16, 15.73], [0.36, 18.79, 15.96], [2.18, 11.78, 15.96], [4.73, 11.78, 18.56], [-7.27, 8.6, 18.56], [0.4, 16.16, 18.8], [2.15, 14.41, 18.8], [3.82, 10.19, 20.05], [1.5, 17.83, 20.22], [1.05, 12.74, 20.22], [3.82, 15.28, 20.4], [0.4, 19.51, 21.65], [2.15, 11.06, 21.65], [4.73, 13.69, 21.89], [2.91, 16.88, 21.89], [0.39, 16.89, 24.52], [2.19, 13.72, 24.51], [4.68, 11.07, 24.78], [-7.21, 9.31, 24.77], [1.27, 15.29, 26.01], [3.58, 12.75, 26.18], [-6.12, 7.63, 26.2], [1.29, 10.26, 26.42], [4.69, 14.42, 27.59], [2.94, 16.15, 27.63], [0.33, 18.83, 27.83], [2.22, 11.83, 27.91], [-0.35, 1.58, 6.66], [-2.19, 8.61, 6.66], [-4.69, 5.96, 6.94], [-2.94, 4.23, 6.94], [8.91, 10.19, 8.15], [-3.57, 7.64, 8.34], [6.12, 12.75, 8.34], [-1.27, 5.1, 8.54], [-4.69, 9.31, 9.74], [7.24, 11.07, 9.74], [-0.37, 3.49, 10.02], [-2.17, 6.7, 10.02], [-4.73, 6.69, 12.64], [-2.91, 3.5, 12.64], [-0.4, 0.87, 12.88], [-2.15, 9.32, 12.88], [-3.82, 5.09, 14.13], [-1.5, 2.55, 14.3], [-1.05, 7.64, 14.3], [6.36, 10.19, 14.48], [-0.4, 4.22, 15.73], [-2.15, 5.97, 15.73], [-4.73, 8.6, 15.96], [7.27, 11.78, 15.96], [-0.36, 1.59, 18.56], [-2.18, 8.6, 18.56], [-4.69, 5.97, 18.8], [-2.95, 4.22, 18.8], [8.91, 10.19, 20.05], [-3.6, 7.64, 20.22], [6.14, 12.74, 20.22], [-1.27, 5.09, 20.4], [-4.69, 9.32, 21.65], [7.24, 11.06, 21.65], [-0.36, 3.5, 21.89], [-2.18, 6.69, 21.89], [-4.73, 6.66, 24.53], [-2.93, 3.49, 24.57], [-0.43, 0.89, 24.72], [-2.14, 9.33, 24.77], [-3.79, 5.12, 26.04], [-1.47, 2.57, 26.2], [-1.04, 7.63, 26.16], [6.36, 10.17, 26.35], [-0.35, 4.24, 27.61], [-2.1, 5.99, 27.63], [-4.69, 8.55, 27.85], [7.36, 11.69, 27.87], [-2.5, 4.31, 50.94], [-4.71, 12.28, 50.23], [-7.24, 13.09, 50.29], [-3.9, 9.74, 50.29], [-0.68, 3.74, 50.15], [-3.07, 6.13, 50.15], [-1.52, 10.31, 49.06], [3.5, 5.28, 49.06], [-7.67, 11.78, 48.77], [-5.22, 9.3, 48.79], [-1.08, 2.76, 48.36], [-4.04, 5.73, 48.36], [6.32, 13.13, 48.12], [-8.47, 8.52, 47.98], [-5.92, 11.06, 47.89], [-1.35, 5.46, 47.62], [1.43, 5.28, 47.28], [-1.52, 8.24, 47.27], [-0.02, 19.34, 47.03], [2.36, 16.97, 47.03], [-4.12, 7.83, 46.41], [1.01, 2.69, 46.4], [2.04, 6.45, 45.7], [-0.34, 8.84, 45.69], [-9.64, 10.32, 45.43], [-6.67, 7.35, 45.43], [-6.83, 10.15, 45.23], [-2.24, 4.56, 44.97], [0.31, 7.1, 44.79], [-4.33, 12.67, 44.59], [-7.13, 12.88, 44.36], [-4.09, 9.89, 44.37], [-0.47, 3.92, 44.09], [-2.94, 6.3, 44.09], [-1.53, 10.36, 43.41], [3.56, 5.27, 43.42], [-7.68, 11.72, 42.75], [-5.22, 9.34, 42.74], [-1.02, 2.75, 42.48], [-4.06, 5.75, 42.46], [6.36, 13.16, 42.24], [-8.45, 8.54, 42.04], [-5.91, 11.09, 41.86], [-1.28, 5.51, 41.65], [1.52, 5.3, 41.42], [-1.51, 8.29, 41.44], [-0.04, 19.36, 41.15], [2.42, 16.98, 41.16], [-4.07, 7.82, 40.48], [1.01, 2.72, 40.48], [2.07, 6.48, 39.82], [-0.39, 8.84, 39.81], [-9.67, 10.33, 39.54], [-6.64, 7.34, 39.53], [-6.87, 10.11, 39.31], [-2.24, 4.56, 39.1], [0.31, 7.1, 38.92], [-4.33, 12.67, 38.72], [-7.13, 12.88, 38.49], [-4.09, 9.89, 38.5], [-0.47, 3.92, 38.22], [-2.94, 6.3, 38.22], [-1.53, 10.36, 37.54], [3.56, 5.27, 37.55], [-7.68, 11.72, 36.88], [-5.22, 9.34, 36.87], [-1.02, 2.75, 36.61], [-4.06, 5.75, 36.59], [6.36, 13.16, 36.38], [-8.45, 8.54, 36.18], [-5.92, 11.08, 35.98], [-1.34, 5.47, 35.66], [1.48, 5.32, 35.53], [-1.48, 8.29, 35.53], [-0.03, 19.36, 35.28], [2.4, 16.98, 35.29], [-4.02, 7.72, 34.53], [0.9, 2.77, 34.52], [2.04, 6.49, 33.93], [-0.35, 8.85, 33.9], [-9.65, 10.34, 33.67], [-6.63, 7.38, 33.69], [-6.87, 10.15, 33.43], [-2.27, 4.61, 32.96], [0.3, 7.11, 32.97], [-4.28, 12.73, 32.84], [-7.07, 12.85, 32.85], [-4.15, 9.96, 32.87], [-0.57, 3.85, 32.02], [-3.01, 6.31, 32.01], [-1.69, 10.35, 31.85], [3.53, 5.14, 31.93], [-7.38, 12.04, 30.97], [-4.98, 9.64, 31.0], [-1.13, 2.46, 30.62], [-4.41, 5.78, 30.61], [6.4, 13.34, 30.35], [-5.5, 11.5, 30.26], [2.59, 9.41, 50.94], [0.38, 17.37, 50.23], [-2.15, 18.19, 50.29], [1.19, 14.84, 50.29], [4.41, 8.83, 50.15], [2.02, 11.23, 50.15], [3.57, 15.4, 49.06], [8.59, 10.38, 49.06], [-2.58, 16.88, 48.77], [-0.13, 14.4, 48.79], [4.01, 7.85, 48.36], [1.05, 10.82, 48.36], [1.23, 8.04, 48.12], [-3.38, 13.62, 47.98], [-0.83, 16.15, 47.89], [3.74, 10.55, 47.62], [6.52, 10.38, 47.28], [3.57, 13.33, 47.27], [-5.11, 14.25, 47.03], [-2.73, 11.88, 47.03], [0.97, 12.93, 46.41], [6.1, 7.78, 46.4], [7.13, 11.54, 45.7], [4.75, 13.94, 45.69], [-4.55, 15.41, 45.43], [-1.58, 12.44, 45.43], [-1.74, 15.25, 45.23], [2.85, 9.65, 44.97], [5.4, 12.19, 44.79], [0.76, 17.76, 44.59], [-2.04, 17.97, 44.36], [1.0, 14.98, 44.37], [4.62, 9.02, 44.09], [2.15, 11.4, 44.09], [3.56, 15.46, 43.41], [8.65, 10.36, 43.42], [-2.59, 16.82, 42.75], [-0.13, 14.44, 42.74], [4.07, 7.84, 42.48], [1.03, 10.84, 42.46], [1.27, 8.07, 42.24], [-3.36, 13.63, 42.04], [-0.82, 16.19, 41.86], [3.81, 10.61, 41.65], [6.61, 10.39, 41.42], [3.58, 13.39, 41.44], [-5.13, 14.27, 41.15], [-2.67, 11.89, 41.16], [1.02, 12.91, 40.48], [6.1, 7.81, 40.48], [7.17, 11.57, 39.82], [4.7, 13.94, 39.81], [-4.58, 15.43, 39.54], [-1.55, 12.43, 39.53], [-1.78, 15.21, 39.31], [2.85, 9.65, 39.1], [5.4, 12.19, 38.92], [0.76, 17.76, 38.72], [-2.04, 17.97, 38.49], [1.0, 14.98, 38.5], [4.62, 9.02, 38.22], [2.15, 11.4, 38.22], [3.56, 15.46, 37.54], [8.65, 10.36, 37.55], [-2.59, 16.82, 36.88], [-0.13, 14.44, 36.87], [4.07, 7.84, 36.61], [1.03, 10.84, 36.59], [1.27, 8.07, 36.38], [-3.36, 13.63, 36.18], [-0.83, 16.17, 35.98], [3.79, 10.56, 35.69], [6.61, 10.42, 35.49], [3.62, 13.37, 35.54], [-5.11, 14.29, 35.28], [-2.7, 11.89, 35.28], [1.07, 12.79, 34.56], [6.06, 7.86, 34.55], [7.16, 11.57, 33.86], [4.77, 13.93, 33.92], [-4.52, 15.45, 33.69], [-1.55, 12.45, 33.67], [-1.74, 15.23, 33.4], [2.89, 9.65, 33.03], [5.4, 12.2, 32.96], [0.81, 17.79, 32.88], [-1.98, 17.92, 32.69], [0.98, 14.99, 32.89], [4.62, 8.91, 32.11], [2.16, 11.38, 32.12], [3.44, 15.46, 31.91], [8.66, 10.24, 31.79], [-2.12, 17.04, 30.82], [0.34, 14.69, 30.94], [4.12, 7.48, 30.72], [0.73, 10.88, 30.74], [1.56, 8.3, 30.56], [-0.17, 16.57, 30.26]], "relaxed_positions_A": [[-0.35, 11.77, 6.66], [7.99, 8.61, 6.66], [5.49, 5.96, 6.94], [-2.94, 14.42, 6.94], [-1.27, 10.19, 8.15], [6.61, 7.64, 8.34], [-4.06, 12.75, 8.34], [-1.27, 15.28, 8.54], [5.5, 9.31, 9.74], [-2.95, 11.07, 9.74], [-0.37, 13.68, 10.02], [-2.17, 16.89, 10.02], [5.46, 6.69, 12.64], [-2.91, 13.69, 12.64], [-0.4, 11.06, 12.88], [8.04, 9.32, 12.88], [-3.82, 15.28, 14.13], [-1.5, 12.74, 14.3], [-1.05, 17.83, 14.3], [-3.82, 10.19, 14.48], [-0.4, 14.41, 15.73], [-2.15, 16.16, 15.73], [5.46, 8.6, 15.96], [-2.91, 11.78, 15.96], [-0.36, 11.78, 18.56], [8.0, 8.6, 18.56], [5.49, 5.97, 18.8], [-2.95, 14.41, 18.8], [-1.27, 10.19, 20.05], [6.59, 7.64, 20.22], [-4.04, 12.74, 20.22], [-1.27, 15.28, 20.4], [5.49, 9.32, 21.65], [-2.95, 11.06, 21.65], [-0.36, 13.69, 21.89], [-2.18, 16.88, 21.89], [5.4, 6.71, 24.54], [-2.98, 13.64, 24.49], [-0.38, 11.07, 24.78], [8.02, 9.32, 24.73], [-3.85, 15.27, 25.97], [-1.52, 12.74, 26.15], [-1.07, 17.83, 26.17], [-3.82, 10.18, 26.39], [-0.43, 14.41, 27.57], [-2.19, 16.14, 27.55], [5.47, 8.65, 27.9], [-2.88, 11.78, 27.86], [-5.44, 11.77, 6.66], [2.9, 8.61, 6.66], [0.4, 5.96, 6.94], [2.15, 4.23, 6.94], [-6.36, 10.19, 8.15], [1.52, 7.64, 8.34], [1.03, 2.56, 8.34], [3.82, 5.1, 8.54], [0.41, 9.31, 9.74], [-8.04, 11.07, 9.74], [-5.46, 13.68, 10.02], [2.92, 6.7, 10.02], [0.36, 6.69, 12.64], [2.18, 3.5, 12.64], [-5.49, 11.06, 12.88], [2.95, 9.32, 12.88], [1.27, 5.09, 14.13], [-6.59, 12.74, 14.3], [4.04, 7.64, 14.3], [-8.91, 10.19, 14.48], [-5.49, 14.41, 15.73], [2.95, 5.97, 15.73], [0.36, 8.6, 15.96], [-8.0, 11.78, 15.96], [-5.46, 11.78, 18.56], [2.91, 8.6, 18.56], [0.4, 5.97, 18.8], [2.15, 4.22, 18.8], [-6.36, 10.19, 20.05], [1.5, 7.64, 20.22], [1.05, 2.55, 20.22], [3.82, 5.09, 20.4], [0.4, 9.32, 21.65], [-8.04, 11.06, 21.65], [-5.46, 13.69, 21.89], [2.91, 6.69, 21.89], [0.42, 6.76, 24.51], [2.24, 3.56, 24.48], [-5.5, 11.06, 24.79], [2.94, 9.33, 24.83], [1.28, 5.11, 25.96], [-6.62, 12.75, 26.19], [4.05, 7.67, 26.26], [-8.94, 10.2, 26.3], [-5.5, 14.41, 27.62], [2.93, 5.96, 27.62], [0.24, 8.69, 27.87], [-8.13, 11.84, 27.77], [4.74, 11.77, 6.66], [-7.28, 8.61, 6.66], [0.4, 16.15, 6.94], [2.15, 14.42, 6.94], [3.82, 10.19, 8.15], [1.52, 17.83, 8.34], [1.03, 12.75, 8.34], [3.82, 15.28, 8.54], [0.41, 19.5, 9.74], [2.15, 11.07, 9.74], [4.72, 13.68, 10.02], [2.92, 16.89, 10.02], [0.36, 16.88, 12.64], [2.18, 13.69, 12.64], [4.69, 11.06, 12.88], [-7.24, 9.32, 12.88], [1.27, 15.28, 14.13], [3.6, 12.74, 14.3], [-6.14, 7.64, 14.3], [1.27, 10.19, 14.48], [4.69, 14.41, 15.73], [2.95, 16.16, 15.73], [0.36, 18.79, 15.96], [2.18, 11.78, 15.96], [4.73, 11.78, 18.56], [-7.27, 8.6, 18.56], [0.4, 16.16, 18.8], [2.15, 14.41, 18.8], [3.82, 10.19, 20.05], [1.5, 17.83, 20.22], [1.05, 12.74, 20.22], [3.82, 15.28, 20.4], [0.4, 19.51, 21.65], [2.15, 11.06, 21.65], [4.73, 13.69, 21.89], [2.91, 16.88, 21.89], [0.38, 16.89, 24.53], [2.19, 13.72, 24.51], [4.69, 11.07, 24.77], [-7.22, 9.31, 24.77], [1.27, 15.29, 26.01], [3.59, 12.75, 26.18], [-6.14, 7.63, 26.2], [1.28, 10.25, 26.43], [4.68, 14.42, 27.6], [2.94, 16.15, 27.63], [0.34, 18.82, 27.82], [2.21, 11.84, 27.9], [-0.35, 1.58, 6.66], [-2.19, 8.61, 6.66], [-4.69, 5.96, 6.94], [-2.94, 4.23, 6.94], [8.91, 10.19, 8.15], [-3.57, 7.64, 8.34], [6.12, 12.75, 8.34], [-1.27, 5.1, 8.54], [-4.69, 9.31, 9.74], [7.24, 11.07, 9.74], [-0.37, 3.49, 10.02], [-2.17, 6.7, 10.02], [-4.73, 6.69, 12.64], [-2.91, 3.5, 12.64], [-0.4, 0.87, 12.88], [-2.15, 9.32, 12.88], [-3.82, 5.09, 14.13], [-1.5, 2.55, 14.3], [-1.05, 7.64, 14.3], [6.36, 10.19, 14.48], [-0.4, 4.22, 15.73], [-2.15, 5.97, 15.73], [-4.73, 8.6, 15.96], [7.27, 11.78, 15.96], [-0.36, 1.59, 18.56], [-2.18, 8.6, 18.56], [-4.69, 5.97, 18.8], [-2.95, 4.22, 18.8], [8.91, 10.19, 20.05], [-3.6, 7.64, 20.22], [6.14, 12.74, 20.22], [-1.27, 5.09, 20.4], [-4.69, 9.32, 21.65], [7.24, 11.06, 21.65], [-0.36, 3.5, 21.89], [-2.18, 6.69, 21.89], [-4.75, 6.66, 24.53], [-2.92, 3.49, 24.58], [-0.43, 0.89, 24.72], [-2.15, 9.33, 24.77], [-3.8, 5.12, 26.04], [-1.45, 2.56, 26.2], [-1.05, 7.63, 26.16], [6.36, 10.18, 26.35], [-0.35, 4.25, 27.61], [-2.11, 5.98, 27.64], [-4.7, 8.56, 27.85], [7.38, 11.7, 27.87], [-2.51, 4.3, 50.95], [-4.72, 12.26, 50.25], [-7.25, 13.08, 50.31], [-3.91, 9.73, 50.31], [-0.69, 3.72, 50.17], [-3.07, 6.12, 50.16], [-1.52, 10.29, 49.08], [3.49, 5.27, 49.07], [-7.68, 11.77, 48.78], [-5.23, 9.29, 48.8], [-1.08, 2.74, 48.38], [-4.05, 5.72, 48.38], [6.32, 13.12, 48.14], [-8.47, 8.51, 47.99], [-5.93, 11.04, 47.91], [-1.36, 5.44, 47.64], [1.42, 5.27, 47.3], [-1.52, 8.23, 47.29], [-0.03, 19.33, 47.04], [2.35, 16.96, 47.05], [-4.12, 7.82, 46.43], [1.01, 2.67, 46.42], [2.03, 6.43, 45.72], [-0.35, 8.83, 45.71], [-9.65, 10.3, 45.44], [-6.68, 7.34, 45.44], [-6.84, 10.14, 45.24], [-2.25, 4.54, 44.99], [0.3, 7.09, 44.8], [-4.34, 12.65, 44.6], [-7.14, 12.87, 44.38], [-4.1, 9.88, 44.39], [-0.48, 3.91, 44.1], [-2.94, 6.29, 44.1], [-1.54, 10.35, 43.43], [3.55, 5.26, 43.44], [-7.68, 11.71, 42.76], [-5.22, 9.33, 42.75], [-1.02, 2.73, 42.5], [-4.07, 5.73, 42.47], [6.36, 13.15, 42.26], [-8.46, 8.52, 42.06], [-5.91, 11.08, 41.87], [-1.28, 5.5, 41.67], [1.51, 5.28, 41.44], [-1.52, 8.28, 41.46], [-0.05, 19.35, 41.16], [2.42, 16.97, 41.18], [-4.08, 7.8, 40.5], [1.01, 2.71, 40.5], [2.07, 6.46, 39.84], [-0.4, 8.83, 39.82], [-9.68, 10.32, 39.55], [-6.64, 7.32, 39.54], [-6.88, 10.1, 39.33], [-2.25, 4.54, 39.12], [0.3, 7.09, 38.93], [-4.34, 12.65, 38.73], [-7.14, 12.87, 38.51], [-4.1, 9.88, 38.52], [-0.48, 3.91, 38.23], [-2.94, 6.29, 38.24], [-1.54, 10.35, 37.56], [3.55, 5.26, 37.57], [-7.68, 11.71, 36.9], [-5.22, 9.33, 36.89], [-1.02, 2.73, 36.63], [-4.07, 5.73, 36.6], [6.36, 13.15, 36.39], [-8.46, 8.52, 36.19], [-5.92, 11.07, 36.0], [-1.34, 5.46, 35.65], [1.48, 5.31, 35.52], [-1.48, 8.28, 35.52], [-0.03, 19.33, 35.28], [2.36, 16.97, 35.29], [-4.03, 7.71, 34.55], [0.89, 2.77, 34.54], [2.04, 6.49, 33.92], [-0.33, 8.84, 33.9], [-9.65, 10.34, 33.69], [-6.63, 7.36, 33.7], [-6.87, 10.13, 33.46], [-2.28, 4.61, 32.94], [0.3, 7.11, 32.96], [-4.3, 12.71, 32.86], [-7.08, 12.83, 32.84], [-4.16, 9.94, 32.86], [-0.56, 3.88, 32.01], [-3.01, 6.32, 32.01], [-1.69, 10.35, 31.86], [3.54, 5.13, 31.92], [-7.35, 12.05, 30.94], [-4.97, 9.66, 30.97], [-1.1, 2.49, 30.59], [-4.4, 5.8, 30.58], [6.44, 13.36, 30.36], [-5.45, 11.55, 30.27], [2.58, 9.39, 50.95], [0.37, 17.36, 50.25], [-2.16, 18.17, 50.31], [1.19, 14.82, 50.31], [4.4, 8.82, 50.17], [2.02, 11.22, 50.16], [3.57, 15.39, 49.08], [8.58, 10.36, 49.07], [-2.59, 16.86, 48.78], [-0.14, 14.38, 48.8], [4.01, 7.84, 48.38], [1.04, 10.81, 48.38], [1.23, 8.02, 48.14], [-3.38, 13.6, 47.99], [-0.84, 16.14, 47.91], [3.73, 10.54, 47.64], [6.51, 10.36, 47.3], [3.57, 13.32, 47.29], [-5.12, 14.23, 47.04], [-2.74, 11.87, 47.05], [0.97, 12.91, 46.43], [6.1, 7.77, 46.42], [7.13, 11.53, 45.72], [4.74, 13.92, 45.71], [-4.56, 15.4, 45.44], [-1.58, 12.43, 45.44], [-1.74, 15.24, 45.24], [2.84, 9.64, 44.99], [5.39, 12.18, 44.8], [0.76, 17.75, 44.6], [-2.04, 17.96, 44.38], [0.99, 14.97, 44.39], [4.61, 9.0, 44.1], [2.15, 11.38, 44.1], [3.55, 15.45, 43.43], [8.64, 10.35, 43.44], [-2.59, 16.8, 42.76], [-0.13, 14.42, 42.75], [4.07, 7.83, 42.5], [1.02, 10.83, 42.47], [1.27, 8.05, 42.26], [-3.37, 13.62, 42.06], [-0.82, 16.17, 41.87], [3.81, 10.59, 41.67], [6.61, 10.38, 41.44], [3.58, 13.37, 41.46], [-5.14, 14.25, 41.16], [-2.68, 11.87, 41.18], [1.01, 12.9, 40.5], [6.1, 7.8, 40.5], [7.16, 11.56, 39.84], [4.69, 13.92, 39.82], [-4.59, 15.41, 39.55], [-1.55, 12.42, 39.54], [-1.79, 15.19, 39.33], [2.84, 9.64, 39.12], [5.39, 12.18, 38.93], [0.76, 17.75, 38.73], [-2.04, 17.96, 38.51], [0.99, 14.97, 38.52], [4.61, 9.0, 38.23], [2.15, 11.38, 38.24], [3.55, 15.45, 37.56], [8.64, 10.35, 37.57], [-2.59, 16.8, 36.9], [-0.13, 14.42, 36.89], [4.07, 7.83, 36.63], [1.02, 10.83, 36.6], [1.27, 8.05, 36.39], [-3.37, 13.62, 36.19], [-0.83, 16.17, 35.99], [3.79, 10.55, 35.69], [6.61, 10.41, 35.48], [3.62, 13.36, 35.52], [-5.11, 14.26, 35.28], [-2.74, 11.87, 35.28], [1.06, 12.77, 34.56], [6.05, 7.85, 34.55], [7.15, 11.58, 33.87], [4.77, 13.93, 33.91], [-4.53, 15.45, 33.7], [-1.55, 12.45, 33.69], [-1.75, 15.22, 33.43], [2.91, 9.64, 33.0], [5.39, 12.2, 32.95], [0.8, 17.78, 32.89], [-1.98, 17.91, 32.68], [0.97, 14.98, 32.88], [4.64, 8.91, 32.1], [2.17, 11.37, 32.1], [3.44, 15.47, 31.89], [8.67, 10.25, 31.8], [-2.1, 17.03, 30.8], [0.35, 14.7, 30.92], [4.16, 7.47, 30.71], [0.73, 10.88, 30.72], [1.62, 8.32, 30.54], [-0.14, 16.6, 30.26]], "largest_force_eV_per_A": 0.025}, "notes_on_the_results": {"warnings": ["Na₂S₅'s bare levels, and so the dipole, are those of its partly filled plane, and may be far from a real surface's. So may the line-up, where the crystals hardly bond."]}, "run_times": ["structure search with the learned potential PET-MAD and D3 (388 atoms): 1,258 s on 16 vCPUs (Intel Xeon).", "r²SCAN+rVV10 potentials and edges of a bulk crystal in our DFT code, 2 runs (24 to 28 atoms): 12 to 32 s each on 16 vCPUs (AMD EPYC, Intel Xeon).", "HSE06 band edges of a bulk crystal in our DFT code, 2 runs (24 to 28 atoms): 9 to 33 s each on 60 vCPUs (AMD EPYC, Intel Xeon).", "r²SCAN+rVV10 relaxation of a slab in our DFT code, 3 runs (388 atoms): 881 to 1,209 s each on 60 vCPUs (Intel Xeon).", "r²SCAN+rVV10 single point of a slab in our DFT code, 3 runs (388 atoms): 555 to 1,040 s each on 60 vCPUs (Intel Xeon).", "r²SCAN+rVV10 relaxation of a slab in our DFT code, 4 runs (192 to 196 atoms): 265 to 534 s each on 16 vCPUs (AMD EPYC, Intel Xeon).", "r²SCAN+rVV10 single point of a slab in our DFT code, 4 runs (192 to 196 atoms): 138 to 497 s each on 16 vCPUs (Intel Xeon)."]}